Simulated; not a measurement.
{"formula": "BaBO2(OH)", "space_group": "P2_1/c", "property": "orbital make-up of the electronic states", "method": {"name": "r²SCAN, with Löwdin's projections of the states", "program": "our DFT code", "known_error": "In our tests on 61 crystals, our DFT code and VASP agreed within 0.05 eV on a centre and 1 point on a share nine times in ten, but another choice of orbitals often changes a share by 10 to 60% of itself, and typically moves a centre by 0.1 eV, or by 0.3 for an early metal's d and 0.7 for a metal's p."}, "notes": ["Our DFT code projects the states on free atoms' orbitals, made orthogonal by Löwdin's method, and our own script averages over energy, so counts and shares are approximate.", "A shell's centre is the mean energy of the middle 80% of its filled states, over all its element's atoms, and its marks are the means around their 10% and 90% points. Its count includes its share of the bonds, so a formally empty shell has one too.", "What a shell has below the lowest energy that is counted, as in the 2s bands of N, O and F, is left out, so its count can be short.", "Energies are from the valence-band top, and states are counted down to −12 eV, or −17 for Ba 5p. A shell may have gaps between its marks, so its centre is a mean and needn't be a level. Weight in a distant band can pull a mark far out, and the centre too.", "The shares of the highest filled and the lowest empty state are means over any states that are degenerate with them. Those within 0.3 eV can differ, since a flatter band nearby can outweigh that state.", "The empty d shell of Ba is projected on for the shares, and not for the counts.", "The d shell of Ba is wide enough to take in part of the neighbours' states, so its weight in the filled states can be too high.", "These states are calculated without spin–orbit coupling, which would split Ba 5p.", "The remaining notes are on the crystal's structure and ground state.", "The gap in r²SCAN is typically 20 to 30% too narrow, by our tests."], "caution": "Some of these results are doubtful; see the notes after them.", "values": {"filled_shells": {"Ba 5p": {"electrons_per_atom": 5.9, "centre_eV": -10.45, "lower_mark_eV": -10.7, "upper_mark_eV": -9.2}, "H 1s": {"electrons_per_atom": 0.4, "centre_eV": -6.78, "lower_mark_eV": -7.8, "upper_mark_eV": -3.1}, "B 2p": {"electrons_per_atom": 1.1, "centre_eV": -3.96, "lower_mark_eV": -7.0, "upper_mark_eV": -2.6}, "O 2p": {"electrons_per_atom": 5.1, "centre_eV": -2.52, "lower_mark_eV": -6.2, "upper_mark_eV": -0.5}}, "shares_within_0.3_eV_of_the_valence_band_top_percent": {"O 2p": 94, "Ba 5d": 3, "the rest": 3}, "shares_within_0.3_eV_of_the_conduction_band_bottom_percent": {"Ba 5d": 12, "O 2p": 2, "H 1s": 2, "B 2p": 1, "the rest": 84}, "shares_of_the_highest_filled_state_percent": {"O 2p": 95, "Ba 5d": 1, "the rest": 4}, "shares_of_the_lowest_empty_state_percent": {"Ba 5d": 10, "H 1s": 2, "B 2p": 1, "O 2p": 1, "the rest": 87}}, "structure": {"cell": {"a": 4.196, "b": 10.168, "c": 8.628, "beta": 115.76}, "sites": [["Ba", "4e", 0.0584, 0.0138, 0.2692], ["H", "4e", 0.1782, 0.7358, 0.6063], ["B", "4e", 0.3035, 0.2485, 0.6045], ["O", "4e", 0.009, 0.1781, 0.9819], ["O", "4e", 0.3139, 0.1165, 0.5865], ["O", "4e", 0.461, 0.678, 0.2643]], "relaxed_in": "r²SCAN", "starting_structure": "a guess, made by putting other elements into another crystal's structure, and relaxing or resizing it with learned potentials"}, "ground_state": {"method": "r²SCAN", "program": "our DFT code", "energy_above_hull_meV_per_atom": 7, "magnetic_order": "none"}, "notes_on_the_results": {"notes": ["The highest energy at which Ba 5p holds most of the states is −10.21 eV, and the next band begins 2.25 eV above that.", "The rest of the states lies in shells that aren't named, such as most elements' outer s, or in no orbital, as between the atoms. At the conduction-band bottom it is so large that the named shells are a poor description. Most metals' empty p shells aren't projected on, so their neighbours' counts and shares take in part of that weight.", "The remaining notes are on the crystal's structure and ground state.", "The crystal lies 7 meV per atom above another structure of this formula, one from our own calculations in space group P2_1/c too but with its atoms arranged differently."]}, "run_times": {"this_property": ["Our DFT code, r²SCAN single point with density of states, 2 runs (24 atoms, 72 k-points, 546-point k-mesh for the density of states): 30 to 38 s each on 16 vCPUs (AMD EPYC).", "Of these, the runs added for the analysis of the shells (methods run: r²SCAN) used 8.0 vCPU-minutes.", "Of these, the runs added for the analysis of the band edges (methods run: r²SCAN) used 10 vCPU-minutes.", "A calculation may also rest on runs that weren't added for it."]}}